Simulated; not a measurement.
{"material": "P4/nmm SnO(001) on I-42m Cu₂CdSnS₄(001)", "family": "junctions of semiconductors and insulators", "design": {"substrate": "Cu2CdSnS4", "film": "SnO", "fit": 1}, "method": "One abrupt interface between two stoichiometric slabs in vacuum, at 0 K, with the film strained to the substrate. Indices are on the axes of each space group's standard setting. Each crystal was relaxed beforehand in r²SCAN+rVV10 in VASP. The learned potential PET-MAD ranked its faces and endings, and with D3 chose the arrangement, and but for magnetic metals and some other magnets set the film's thinning and inner displacements and each slab's far face, which DFT holds as they are. r²SCAN+rVV10 in our DFT code (PAW, 480 eV, dipole correction) relaxed up to 6 Å on each side of the interface, and the same atoms of each slab alone, for up to three pairs of endings. The values are those of the pair with the highest work of separation less the cost of its two cuts, which is the potential's less what the bare slabs gain in DFT. Band edges are those of the unstrained bulk crystals in HSE06, plus any spin–orbit shift from r²SCAN in VASP, lined up by the atoms' potentials in each slab's middle, and followed to the interface along any field there.", "check_against_measurements": {"summary": "The valence offsets were compared with published measurements on 103 pairs, whatever face was measured, and the conduction offsets on 40, many of them derived from measured gaps. They were 0.91 and 0.93 eV off (root mean square). Half of the valence offsets were within 0.38 eV, but 19 missed by over 1 eV, and the worst by 3.9 eV. Sorted afterwards, those with a face that is said to be made neutral by a partly filled plane, or with a warning of a field, did no better than predicting no change, and those with a gap of over 6 eV were about 1.2 eV off. The work and the dipole are unchecked. About a fifth of the library was added after this comparison: most of its magnets, ordered alloys and semimetals, every crystal of over 24 atoms, and those with Pr, Nd or a noble gas.", "properties": {"valence offset": {"bar": "missed, with a mean error in a change of 0.92 eV, against a bar of 0.35 and 1.76 for predicting no change", "least_change_taken_as_resolved": "0.95 eV"}, "conduction offset": {"bar": "missed, with a mean error in a change of 0.70 eV, against a bar of 0.35 and 1.42 for predicting no change", "least_change_taken_as_resolved": "0.95 eV"}}}, "warnings": ["Nothing tests how far the two crystals would react in time, or whether this interface could be grown. Other faces, endings or oxygen contents can give very different values."], "caution": "Some of these results are doubtful; see the notes after them.", "substrate": {"formula": "Cu2CdSnS4", "space_group": "I-42m", "lattice_lengths_A": [5.559, 5.559, 10.857], "face": "(001)", "cells_in_the_ending": 1, "outer_planes_before_relaxing": "Cu, S₂ at 1.2 Å, CdSn at 2.7 Å (the cut goes through a plane of Cu₂, and leaves it partly filled, with Cu)", "on_the_relaxed_bare_face": "each element's outermost atom lies at a depth of 0.0 Å for Cu, 0.1 Å for S, 1.6 Å for Cd and 1.6 Å for Sn", "hse06_gap_eV": 1.07, "r2scan_rvv10_gap_without_spin_orbit_coupling_eV": 0.29, "spin_orbit_coupling_included": true, "bare_ionisation_energy_eV": 5.59, "bare_electron_affinity_eV": 4.52}, "film": {"formula": "SnO", "space_group": "P4/nmm", "lattice_lengths_A": [3.797, 3.797, 4.771], "face": "(001)", "cells_in_the_ending": 1, "outer_planes_before_relaxing": "Sn, O₂ at 1.2 Å, Sn at 2.3 Å", "on_the_relaxed_bare_face": "each element's outermost atom lies at a depth of 0.0 Å for Sn and 1.1 Å for O", "note": "The lattice lengths are the unstrained crystal's, and the bare levels the strained film's.", "hse06_gap_eV": 0.24, "r2scan_rvv10_gap_without_spin_orbit_coupling_eV": -0.01, "spin_orbit_coupling_included": true, "bare_ionisation_energy_eV": 4.26, "bare_electron_affinity_eV": 4.02}, "fit": "2 cells of SnO(001) on 1 of Cu₂CdSnS₄(001), with [1-10] along [100], in 30.9 Å² and 80 atoms; the film is strained by +3.5% and +3.5% in the plane and −0.8% along its normal", "values": {"valence_offset_eV": 0.89, "conduction_offset_eV": 0.06, "work_of_separation_J_per_m2": 0.55, "shortest_distance_across_A": 2.76, "interface_dipole_eV": -0.44, "alignment": "between types I and II, as the two conduction edges are nearly level"}, "standard_errors": {"valence_offset_eV": 0.2, "conduction_offset_eV": 0.2, "interface_dipole_eV": 0.2}, "definitions": {"valence_offset_eV": "The film's valence edge less the substrate's.", "conduction_offset_eV": "The film's conduction edge less the substrate's.", "work_of_separation_J_per_m2": "The energy to part the interface into two relaxed slabs, with the film still strained.", "shortest_distance_across_A": "The shortest distance between an atom of the substrate and one of the film.", "interface_dipole_eV": "How far joining raises the film's levels against the substrate's, from where a common vacuum level puts them.", "standard_errors": "Rough allowances for tied endings, a field in a slab, charge in r²SCAN's bands or a semimetal's gap on the k-mesh. They aren't statistical, and leave out the method's own error."}, "search": ["the learned potential PET-MAD, with D3's dispersion, relaxed 32 placings, and has a work of separation of 0.55 J/m² for this one", "Cu₂CdSnS₄ ends, before relaxing and in one cell of its face, in Cu, S₂ at 1.2 Å, CdSn at 2.7 Å (the cut goes through a plane of Cu₂, and leaves it partly filled, with Cu)", "SnO ends, before relaxing and in one cell of its face, in Sn, O₂ at 1.2 Å, Sn at 2.3 Å"], "other_endings": [], "bonding": "shortest distance across 2.76 Å (Sn–Cu, the film's atom first); contacts within 1.17 times their covalent radii and 0.7 Å of both atoms' shortest: Sn–Cu 6.5 per nm² at 2.76–2.80 Å", "structure": {"cell_A": [[5.559, 0.0, 0.0], [0.0, 5.559, 0.0], [0.0, 0.0, 64.0]], "symbols": "Cu S S Cd Sn S S Cu Cu S S Cd Sn S S Cu Cu S S Cd Sn S S Cu Cu S S Cd Sn S S Cu Cu S S Cd Sn S S Cu Sn O O Sn Sn O O Sn Sn O O Sn Sn O O Sn Sn O O Sn Sn O O Sn Sn O O Sn Sn O O Sn Sn O O Sn Sn O O Sn", "substrate_atoms": 40, "positions_from_the_learned_potential_A": [[0.0, 2.79, 7.6], [4.01, 1.35, 7.68], [1.57, 4.21, 7.68], [0.0, 5.56, 9.19], [2.78, 2.78, 9.22], [1.44, 1.43, 10.74], [4.13, 4.12, 10.74], [2.78, 5.55, 11.92], [0.0, 2.77, 11.92], [1.34, 4.22, 13.12], [4.22, 1.34, 13.12], [2.78, 2.78, 14.64], [5.56, 5.56, 14.64], [4.22, 4.22, 16.16], [1.34, 1.34, 16.16], [5.56, 2.78, 17.35], [2.78, 5.56, 17.35], [4.12, 1.44, 18.54], [1.44, 4.12, 18.54], [5.56, 5.56, 20.06], [2.78, 2.78, 20.06], [1.44, 1.44, 21.58], [4.12, 4.12, 21.58], [2.78, 5.56, 22.78], [5.56, 2.78, 22.78], [1.34, 4.22, 23.97], [4.22, 1.34, 23.97], [2.78, 2.78, 25.49], [5.56, 5.56, 25.49], [4.22, 4.22, 27.01], [1.34, 1.34, 27.01], [0.0, 2.78, 28.2], [2.78, 5.55, 28.21], [4.13, 1.44, 29.38], [1.43, 4.12, 29.39], [5.55, 5.56, 30.91], [2.78, 2.78, 30.91], [1.5, 1.37, 32.4], [3.99, 4.23, 32.42], [0.16, 3.02, 32.96], [1.31, 1.33, 56.4], [5.47, 2.71, 55.28], [5.47, 5.49, 55.29], [4.09, 1.32, 54.17], [1.3, 1.31, 51.53], [5.47, 2.7, 50.42], [5.47, 5.48, 50.42], [4.08, 1.31, 49.31], [1.3, 1.31, 46.8], [5.47, 2.7, 45.69], [5.47, 5.48, 45.69], [4.08, 1.31, 44.58], [1.3, 1.31, 42.06], [5.47, 2.7, 40.95], [5.47, 5.48, 40.95], [4.08, 1.31, 39.84], [1.31, 1.32, 37.18], [5.48, 2.71, 36.16], [5.48, 5.48, 36.1], [4.1, 1.33, 34.94], [4.09, 4.11, 56.4], [2.69, 5.49, 55.28], [2.69, 2.71, 55.29], [1.31, 4.1, 54.17], [4.08, 4.09, 51.53], [2.69, 5.48, 50.42], [2.69, 2.7, 50.42], [1.3, 4.09, 49.31], [4.08, 4.09, 46.8], [2.69, 5.48, 45.69], [2.69, 2.7, 45.69], [1.3, 4.09, 44.58], [4.08, 4.09, 42.06], [2.69, 5.48, 40.95], [2.69, 2.7, 40.95], [1.3, 4.09, 39.84], [4.07, 4.1, 37.18], [2.68, 5.48, 35.99], [2.68, 2.72, 36.03], [1.29, 4.1, 35.03]], "relaxed_positions_A": [[0.0, 2.79, 7.6], [4.01, 1.35, 7.68], [1.57, 4.21, 7.68], [0.0, 5.56, 9.19], [2.78, 2.78, 9.22], [1.44, 1.43, 10.74], [4.13, 4.12, 10.74], [2.78, 5.55, 11.92], [0.0, 2.77, 11.92], [1.34, 4.22, 13.12], [4.22, 1.34, 13.12], [2.78, 2.78, 14.64], [5.56, 5.56, 14.64], [4.22, 4.22, 16.16], [1.34, 1.34, 16.16], [5.56, 2.78, 17.35], [2.78, 5.56, 17.35], [4.12, 1.44, 18.54], [1.44, 4.12, 18.54], [5.56, 5.56, 20.06], [2.78, 2.78, 20.06], [1.44, 1.44, 21.58], [4.12, 4.12, 21.58], [2.78, 5.56, 22.78], [5.56, 2.78, 22.78], [1.34, 4.22, 23.97], [4.22, 1.34, 23.97], [2.78, 2.78, 25.49], [5.56, 5.56, 25.49], [4.22, 4.22, 27.01], [1.34, 1.34, 27.01], [-0.0, 2.78, 28.2], [2.78, 5.56, 28.21], [4.12, 1.44, 29.39], [1.43, 4.11, 29.39], [5.55, 5.55, 30.9], [2.77, 2.77, 30.91], [1.53, 1.32, 32.42], [4.0, 4.23, 32.42], [-0.01, 2.78, 32.97], [1.36, 1.38, 56.13], [5.53, 2.77, 55.02], [5.53, 5.55, 55.02], [4.14, 1.38, 53.91], [1.35, 1.37, 51.27], [5.52, 2.76, 50.16], [5.52, 5.54, 50.16], [4.13, 1.37, 49.05], [1.35, 1.37, 46.53], [5.52, 2.76, 45.42], [5.52, 5.54, 45.43], [4.13, 1.37, 44.31], [1.35, 1.37, 41.8], [5.52, 2.76, 40.69], [5.52, 5.54, 40.69], [4.13, 1.37, 39.58], [1.37, 1.36, 37.15], [5.52, 2.76, 36.16], [5.52, 5.54, 36.08], [4.16, 1.38, 34.95], [4.14, 4.16, 56.13], [2.75, 5.55, 55.02], [2.75, 2.77, 55.02], [1.36, 4.16, 53.91], [4.13, 4.15, 51.27], [2.74, 5.54, 50.16], [2.74, 2.76, 50.16], [1.35, 4.15, 49.05], [4.13, 4.15, 46.53], [2.74, 5.54, 45.42], [2.74, 2.76, 45.43], [1.35, 4.15, 44.31], [4.13, 4.15, 41.8], [2.74, 5.54, 40.69], [2.74, 2.76, 40.69], [1.35, 4.15, 39.58], [4.12, 4.15, 37.15], [2.75, 5.54, 35.98], [2.75, 2.76, 36.01], [1.33, 4.15, 34.96]], "largest_force_eV_per_A": 0.084}, "notes_on_the_results": {"known_limit": "Our DFT code often warns that a k-mesh, which is shifted off Γ, lacks the crystal's symmetry. For 107 bulk crystals with that warning, the HSE06 gaps were within 0.1 eV of VASP's. Its effect on the slabs is untested. ", "warnings": ["Cu₂CdSnS₄'s bare levels, and so the dipole, are those of its partly filled plane, and may be far from a real surface's. So may the line-up, where the crystals hardly bond.", "r²SCAN all but closes SnO's gap, so its edges are less sure.", "In r²SCAN's narrower gaps the two crystals' bands overlap, so charge that passes between them may make the offsets too small."]}, "run_times": ["structure search with the learned potential PET-MAD and D3 (80 atoms): 129 s on 16 vCPUs (AMD EPYC).", "r²SCAN+rVV10 potentials and edges of a bulk crystal in our DFT code, 2 runs (4 to 8 atoms): 5 to 7 s each on 16 vCPUs (AMD EPYC, Intel Xeon).", "HSE06 band edges of a bulk crystal in our DFT code, 2 runs (4 to 8 atoms): 8 to 10 s each on 16 vCPUs (AMD EPYC).", "r²SCAN+rVV10 relaxation of a slab in our DFT code, 3 runs (40 to 80 atoms): 74 to 1,111 s each on 16 vCPUs (Intel Xeon).", "r²SCAN+rVV10 single point of a slab in our DFT code, 3 runs (40 to 80 atoms): 26 to 203 s each on 16 vCPUs (Intel Xeon)."]}